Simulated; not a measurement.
{"series": "NH₂ replaced by Cl, on AlN(10-10), with one NH₂ on each top Al and one H on each top N", "what_changes": "the coverage", "about": "These values are gathered from the members' own records, and the series may have further members that aren't given here. A pair of members is compared in the methods that have both. The methods disagree on it if two put it in opposite orders, each by more than any stated margin, and it's otherwise too close to tell if one is within that margin. Signs are counted likewise. A percentage is null where the mean size is within the margin. Agreement between methods doesn't show that they're right.", "quantities": [{"quantity": "the mean energy of NH₂(surface) + HCl(g) → Cl(surface) + NH₃(g), in eV", "methods_and_checks": ["r²SCAN+rVV10, on the lowest structures that a search on learned potentials and DFT's relaxations found. A mean or a change counts from the starting surface. RPBE, rev-vdW-DF2 and HSE06 are single points on the r²SCAN+rVV10 structures and lattice, and of those only rev-vdW-DF2 has dispersion. The cell keeps the untreated lattice, so a modified layer can be strained. Energies have no zero-point, thermal or spin–orbit terms, and none is a barrier. These values haven't been checked against measurements."], "members": [{"member": "1.1 per nm², or 1/6 for each (1×1) cell of the unreconstructed face", "note": "The added atoms lie on the surface, and break none of its back bonds.", "r²SCAN+rVV10": -1.04, "RPBE": -0.99, "rev-vdW-DF2": -0.99, "HSE06": -1.04}, {"member": "2.2 per nm², or 1/3 for each (1×1) cell of the unreconstructed face", "note": "The added atoms lie on the surface, and break none of its back bonds.", "r²SCAN+rVV10": -1.04, "RPBE": -0.98, "rev-vdW-DF2": -0.98, "HSE06": -1.04}, {"member": "4.3 per nm², or 2/3 for each (1×1) cell of the unreconstructed face", "note": "The added atoms lie on the surface, and break none of its back bonds. Formed, and still on the surface: 2 NH₃ (2 bonded to an atom of the surface).", "r²SCAN+rVV10": -0.98, "RPBE": -0.95, "rev-vdW-DF2": -0.94, "HSE06": -0.98}, {"member": "6.5 per nm², or 1 for each (1×1) cell of the unreconstructed face", "note": "The added atoms lie on the surface, and break none of its back bonds.", "r²SCAN+rVV10": -0.81, "RPBE": -0.77, "rev-vdW-DF2": -0.76, "HSE06": -0.8}], "agreement": {"margin": 0.03, "all methods": {"on_each_member's_sign": {"agree": 4, "disagree": 0}, "on_each_pair's_order": {"agree": 4, "disagree": 0, "too_close_to_tell": 2}}, "RPBE against r²SCAN+rVV10": {"on_each_member's_sign": {"agree": 4, "disagree": 0}, "on_each_pair's_order": {"agree": 4, "disagree": 0, "too_close_to_tell": 2}, "mean_difference": 0.045, "mean_absolute_difference_as_percent_of_the_mean_size": 4.7, "mean_absolute_difference_in_changes_between_members_as_percent_of_their_mean_size": 13.3}, "rev-vdW-DF2 against r²SCAN+rVV10": {"on_each_member's_sign": {"agree": 4, "disagree": 0}, "on_each_pair's_order": {"agree": 5, "disagree": 0, "too_close_to_tell": 1}, "mean_difference": 0.05, "mean_absolute_difference_as_percent_of_the_mean_size": 5.2, "mean_absolute_difference_in_changes_between_members_as_percent_of_their_mean_size": 8.0}, "HSE06 against r²SCAN+rVV10": {"on_each_member's_sign": {"agree": 4, "disagree": 0}, "on_each_pair's_order": {"agree": 5, "disagree": 0, "too_close_to_tell": 1}, "mean_difference": 0.0025, "mean_absolute_difference_as_percent_of_the_mean_size": 0.3, "mean_absolute_difference_in_changes_between_members_as_percent_of_their_mean_size": 4.0}}}, {"quantity": "the rise of the vacuum level over the slab's inside, in eV", "methods_and_checks": ["r²SCAN+rVV10, on the lowest structures that a search on learned potentials and DFT's relaxations found. A mean or a change counts from the starting surface. RPBE, rev-vdW-DF2 and HSE06 are single points on the r²SCAN+rVV10 structures and lattice, and of those only rev-vdW-DF2 has dispersion. The cell keeps the untreated lattice, so a modified layer can be strained. Energies have no zero-point, thermal or spin–orbit terms, and none is a barrier. These values haven't been checked against measurements."], "members": [{"member": "1.1 per nm², or 1/6 for each (1×1) cell of the unreconstructed face", "r²SCAN+rVV10": 0.45, "RPBE": 0.44, "rev-vdW-DF2": 0.43, "HSE06": 0.46}, {"member": "2.2 per nm², or 1/3 for each (1×1) cell of the unreconstructed face", "r²SCAN+rVV10": 0.88, "RPBE": 0.85, "rev-vdW-DF2": 0.85, "HSE06": 0.9}, {"member": "4.3 per nm², or 2/3 for each (1×1) cell of the unreconstructed face", "r²SCAN+rVV10": 0.65, "RPBE": 0.61, "rev-vdW-DF2": 0.64, "HSE06": 0.65}, {"member": "6.5 per nm², or 1 for each (1×1) cell of the unreconstructed face", "r²SCAN+rVV10": 2.46, "RPBE": 2.37, "rev-vdW-DF2": 2.36, "HSE06": 2.49}], "agreement": {"margin": 0.03, "all methods": {"on_each_member's_sign": {"agree": 4, "disagree": 0}, "on_each_pair's_order": {"agree": 6, "disagree": 0}}, "RPBE against r²SCAN+rVV10": {"on_each_member's_sign": {"agree": 4, "disagree": 0}, "on_each_pair's_order": {"agree": 6, "disagree": 0}, "mean_difference": -0.0425, "mean_absolute_difference_as_percent_of_the_mean_size": 3.8, "mean_absolute_difference_in_changes_between_members_as_percent_of_their_mean_size": 4.0}, "rev-vdW-DF2 against r²SCAN+rVV10": {"on_each_member's_sign": {"agree": 4, "disagree": 0}, "on_each_pair's_order": {"agree": 6, "disagree": 0}, "mean_difference": -0.04, "mean_absolute_difference_as_percent_of_the_mean_size": 3.6, "mean_absolute_difference_in_changes_between_members_as_percent_of_their_mean_size": 4.5}, "HSE06 against r²SCAN+rVV10": {"on_each_member's_sign": {"agree": 4, "disagree": 0}, "on_each_pair's_order": {"agree": 6, "disagree": 0}, "mean_difference": 0.015, "mean_absolute_difference_as_percent_of_the_mean_size": 1.4, "mean_absolute_difference_in_changes_between_members_as_percent_of_their_mean_size": 1.6}}}, {"quantity": "the mean energy of NH₂(surface) + HCl(g) → Cl(surface) + NH₃(g), with the RPA, in eV", "methods_and_checks": ["r²SCAN+rVV10, as for the other mean energy. The RPA is exact exchange and the random-phase approximation's correlation on PBEsol's orbitals, in the DFT code, as single points without spin on the r²SCAN+rVV10 structures, and rSE adds renormalised single excitations. The slabs have one shifted k-point, or 2×2 where that needed a large correction, and 10 Å or more of vacuum, and the response a cutoff of 200 eV, with the DFT code's own corrections for the mesh and that cutoff. A 2×2 mesh moved three such energies by at most 2%, and six with large corrections by 1 to 22% (about 0.02 eV at most). 400 eV moved three on Si(100) by about 1%. These values haven't been checked against measurements."], "members": [{"member": "1.1 per nm², or 1/6 for each (1×1) cell of the unreconstructed face", "r²SCAN+rVV10": -1.04, "RPA": -1.02, "RPA+rSE": -1.01}, {"member": "2.2 per nm², or 1/3 for each (1×1) cell of the unreconstructed face", "r²SCAN+rVV10": -1.04, "RPA": -1.02, "RPA+rSE": -1.01}, {"member": "4.3 per nm², or 2/3 for each (1×1) cell of the unreconstructed face", "r²SCAN+rVV10": -0.98, "RPA": -0.98, "RPA+rSE": -0.98}, {"member": "6.5 per nm², or 1 for each (1×1) cell of the unreconstructed face", "r²SCAN+rVV10": -0.81, "RPA": -0.81, "RPA+rSE": -0.8}], "agreement": {"margin": 0.03, "all methods": {"on_each_member's_sign": {"agree": 4, "disagree": 0}, "on_each_pair's_order": {"agree": 3, "disagree": 0, "too_close_to_tell": 3}}, "RPA against r²SCAN+rVV10": {"on_each_member's_sign": {"agree": 4, "disagree": 0}, "on_each_pair's_order": {"agree": 5, "disagree": 0, "too_close_to_tell": 1}, "mean_difference": 0.01, "mean_absolute_difference_as_percent_of_the_mean_size": 1.0, "mean_absolute_difference_in_changes_between_members_as_percent_of_their_mean_size": 10.7}, "RPA+rSE against r²SCAN+rVV10": {"on_each_member's_sign": {"agree": 4, "disagree": 0}, "on_each_pair's_order": {"agree": 3, "disagree": 0, "too_close_to_tell": 3}, "mean_difference": 0.0175, "mean_absolute_difference_as_percent_of_the_mean_size": 1.8, "mean_absolute_difference_in_changes_between_members_as_percent_of_their_mean_size": 14.7}}}, {"quantity": "the energy to take off AlCl₃(g), in eV", "methods_and_checks": ["r²SCAN+rVV10. Each value is one local removal from the lowest structure that a search found, with ligands from within 5 Å. What stays behind was only relaxed, so a value is an upper bound, and can jump by several eV between members with the atom that was within reach and how well its hole heals. All the methods share those structures, so their agreement doesn't make such a jump a trend in etching. None has been checked against a measurement. RPBE, rev-vdW-DF2 and HSE06 are single points on the r²SCAN+rVV10 structures and lattice, and of those only rev-vdW-DF2 has dispersion. The cell keeps the untreated lattice, so a modified layer can be strained. Energies have no zero-point, thermal or spin–orbit terms, and none is a barrier."], "members": [{"member": "4.3 per nm², or 2/3 for each (1×1) cell of the unreconstructed face", "note": "Bonds cut: 3 Al–N and 2 Al–Cl. It had 1 of its 3 ligands, and took 2 from other atoms.", "r²SCAN+rVV10": 8.26, "RPBE": 5.99, "rev-vdW-DF2": 7.67, "HSE06": 7.43}, {"member": "6.5 per nm², or 1 for each (1×1) cell of the unreconstructed face", "note": "Bonds cut: 3 Al–N and 2 Al–Cl. It had 1 of its 3 ligands, and took 2 from other atoms.", "r²SCAN+rVV10": 6.47, "RPBE": 4.22, "rev-vdW-DF2": 6.0, "HSE06": 5.61}], "agreement": {"margin": 0.03, "all methods": {"on_each_member's_sign": {"agree": 2, "disagree": 0}, "on_each_pair's_order": {"agree": 1, "disagree": 0}}, "RPBE against r²SCAN+rVV10": {"on_each_member's_sign": {"agree": 2, "disagree": 0}, "on_each_pair's_order": {"agree": 1, "disagree": 0}, "mean_difference": -2.26, "mean_absolute_difference_as_percent_of_the_mean_size": 30.7, "mean_absolute_difference_in_changes_between_members_as_percent_of_their_mean_size": 1.1}, "rev-vdW-DF2 against r²SCAN+rVV10": {"on_each_member's_sign": {"agree": 2, "disagree": 0}, "on_each_pair's_order": {"agree": 1, "disagree": 0}, "mean_difference": -0.53, "mean_absolute_difference_as_percent_of_the_mean_size": 7.2, "mean_absolute_difference_in_changes_between_members_as_percent_of_their_mean_size": 6.7}, "HSE06 against r²SCAN+rVV10": {"on_each_member's_sign": {"agree": 2, "disagree": 0}, "on_each_pair's_order": {"agree": 1, "disagree": 0}, "mean_difference": -0.845, "mean_absolute_difference_as_percent_of_the_mean_size": 11.5, "mean_absolute_difference_in_changes_between_members_as_percent_of_their_mean_size": 1.7}}}]}